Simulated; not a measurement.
{"material": "Pbam Ru₅Si₃(010) on Pm-3m BaZrO₃(100)", "family": "metals on semiconductors and insulators", "design": {"substrate": "BaZrO3", "film": "Ru5Si3", "fit": 1}, "method": "One abrupt interface between two stoichiometric slabs in vacuum, at 0 K, with the film strained to the substrate. Indices are on the axes of each space group's standard setting. Each crystal was relaxed beforehand in r²SCAN+rVV10 in VASP. The learned potential PET-MAD ranked its faces and endings, and with D3 chose the arrangement, and but for magnetic metals and some other magnets set the film's thinning and inner displacements and each slab's far face, which DFT holds as they are. r²SCAN+rVV10 in our DFT code (PAW, 480 eV, dipole correction) relaxed up to 6 Å on each side of the interface, and the same atoms of each slab alone, for up to three pairs of endings. The values are those of the pair with the highest work of separation less the cost of its two cuts, which is the potential's less what the bare slabs gain in DFT. Band edges are those of the unstrained bulk crystals in HSE06, plus any spin–orbit shift from r²SCAN in VASP, lined up by the atoms' potentials in each slab's middle, and followed to the interface along any field there.", "check_against_measurements": {"summary": "The barriers were compared with published measurements on 249 pairs, whatever face was measured and with a pair's two barriers related by its measured gap, and were 0.45 eV off for electrons and 0.53 for holes (root mean square), with the largest misses on wide gaps. Their differences between two substrates under one metal beat predicting none, though for electrons only narrowly without the gaps of over 5 eV, but those between two metals on one substrate didn't: they were 0.44 eV off against 0.38, though 70% of those measured at 0.2 eV or more had the right sign. The works were compared with those of 62 pairs, mostly from liquid drops on ceramics or glass and then raised by 28% (the median by which the solid metals' calculated surface energies exceed their liquids' measured surface tensions), and were 0.76 J/m² too high on average, most of all on nitrides, SiC and diamond, and their differences were worse than predicting none (1.04 against 0.54 J/m²). The dipole is unchecked. Where two metals' barriers were calculated to differ by 0.65 eV or more, the measured difference was typically a third of that, so a ranking of metals is the calculation's, and may not hold in real contacts. The 25 electron barriers that were calculated at 0.6 eV or less, with 1.5 eV or more for holes, were 0.5 eV too low on average. About a fifth of the library was added after this comparison: most of its magnets, ordered alloys and semimetals, every crystal of over 24 atoms, and those with Pr, Nd or a noble gas. Eleven electron barriers with those metals, seven of them Cr's, were then 0.77 eV off, or 0.43 without Cr on BN, which was 2.2 eV too low. Three more were stopped unfinished.", "properties": {"electron barrier": {"bar": "missed, with an error in a change of substrate of 0.63 eV, against a bar of 0.40 and 1.31 for predicting no change", "least_change_taken_as_resolved": "0.65 eV"}, "hole barrier": {"bar": "missed, with an error in a change of substrate of 0.80 eV, against a bar of 0.40 and 1.71 for predicting no change", "least_change_taken_as_resolved": "0.8 eV"}}, "failed": {"a barrier's change between two metals on one substrate": "an error of 0.44 eV, against a bar of 0.40 and 0.38 for predicting no change", "work of separation": "an error in a change of 1.04 J/m², against a bar of 0.45 and 0.54 for predicting no change"}}, "known_limit": "Against measurements of liquid metals on crystals with a gap, this method's works of separation did worse than predicting no change. They are those of ideal, clean faces, and can be many times the measured ones, above all on diamond, SiC and nitrides.", "warnings": ["Nothing tests how far the two crystals would react in time, or whether this interface could be grown. Other faces, endings or oxygen contents can give very different values."], "substrate": {"formula": "BaZrO3", "space_group": "Pm-3m", "lattice_lengths_A": [4.195, 4.195, 4.195], "face": "(100)", "cells_in_the_ending": 1, "outer_planes_before_relaxing": "ZrO₂, BaO at 2.1 Å", "on_the_relaxed_bare_face": "each element's outermost atom lies at a depth of 0.0 Å for O, 0.0 Å for Zr and 1.9 Å for Ba", "hse06_gap_eV": 4.68, "r2scan_rvv10_gap_without_spin_orbit_coupling_eV": 3.74, "spin_orbit_coupling_included": true, "bare_ionisation_energy_eV": 6.44, "bare_electron_affinity_eV": 1.76}, "film": {"formula": "Ru5Si3", "space_group": "Pbam", "lattice_lengths_A": [5.232, 9.775, 4.016], "face": "(010)", "cells_in_the_ending": 1, "outer_planes_before_relaxing": "RuSi, RuSi at 1.2 Å, Ru at 2.2 Å, Ru at 2.7 Å", "on_the_relaxed_bare_face": "each element's outermost atom lies at a depth of 0.0 Å for Si and 0.1 Å for Ru", "note": "The lattice lengths are the unstrained crystal's, and the bare levels the strained film's.", "bare_work_function_eV": 4.62}, "fit": "4 cells of Ru₅Si₃(010) on 5 of BaZrO₃(100), with [001] along [010], in 88.0 Å² and 221 atoms; the film is strained by +4.5% and +0.2% in the plane and −1.8% along its normal", "values": {"electron_barrier_eV": 1.57, "hole_barrier_eV": 3.11, "work_of_separation_J_per_m2": 1.84, "shortest_distance_across_A": 1.77, "interface_dipole_eV": 1.29}, "standard_errors": {}, "definitions": {"electron_barrier_eV": "The substrate's conduction edge less the Fermi level.", "hole_barrier_eV": "The Fermi level less the substrate's valence edge.", "work_of_separation_J_per_m2": "The energy to part the interface into two relaxed slabs, with the film still strained.", "shortest_distance_across_A": "The shortest distance between an atom of the substrate and one of the film.", "interface_dipole_eV": "How far joining raises the film's levels against the substrate's, from where a common vacuum level puts them."}, "search": ["the learned potential PET-MAD, with D3's dispersion, relaxed 48 placings of 6 pairs of endings, and has a work of separation of 2.00 J/m² for this one", "BaZrO₃ ends, before relaxing and in one cell of its face, in ZrO₂, BaO at 2.1 Å", "Ru₅Si₃ ends, before relaxing and in one cell of its face, in RuSi, RuSi at 1.2 Å, Ru at 2.2 Å, Ru at 2.7 Å"], "other_endings": ["in the same DFT with BaZrO₃ ending in BaO, ZrO₂ at 2.1 Å, which ranks 0.18 J/m² behind: electron barrier 1.07 eV, hole barrier 3.61 eV, dipole +3.36 eV and work of separation 1.66 J/m², with a bare ionisation energy of 4.86 eV for BaZrO₃ and Si–O nearest across (its joined cell's furthest atom, of Si, moved 0.76 Å)", "in the same DFT with BaZrO₃ ending in BaO, ZrO₂ at 2.1 Å and Ru₅Si₃ ending in RuSi, Ru at 1.2 Å, Ru at 1.6 Å, RuSi at 2.6 Å, which ranks 0.36 J/m² behind: electron barrier 0.83 eV, hole barrier 3.85 eV, dipole +3.72 eV and work of separation 1.45 J/m², with a bare ionisation energy of 4.86 eV for BaZrO₃, a bare work function of 4.74 eV for Ru₅Si₃ and Si–O nearest across (its joined cell's furthest atom, of Ru, moved 1.26 Å; less sure, for a rearranged joined cell)"], "bonding": "shortest distance across 1.77 Å (Si–O, the film's atom first); contacts within 1.17 times their covalent radii and 0.7 Å of both atoms' shortest: Si–O 2.3 per nm² at 1.77–1.83 Å, Ru–O 5.7 per nm² at 2.15–2.39 Å, Ru–Zr 4.5 per nm² at 3.09–3.38 Å, Si–Zr 3.4 per nm² at 3.21–3.28 Å", "structure": {"cell_A": [[4.195, 0.0, 0.0], [0.0, 20.974, 0.0], [0.0, 0.0, 48.0]], "symbols": "Ba O Zr O O Ba O Zr O O Ba O Zr O O Ba O Zr O O Ba O Zr O O Ba O Zr O O Ba O Zr O O Ba O Zr O O Ba O Zr O O Ba O Zr O O Ba O Zr O O Ba O Zr O O Ba O Zr O O Ba O Zr O O Ba O Zr O O Ba O Zr O O Ba O Zr O O Ba O Zr O O Ba O Zr O O Ba O Zr O O Ba O Zr O O Ba O Zr O O Ba O Zr O O Ba O Zr O O Ba O Zr O O Ru Si Ru Ru Si Ru Ru Si Ru Si Ru Ru Si Ru Ru Si Ru Si Ru Ru Si Ru Ru Si Ru Si Ru Ru Si Ru Ru Si Ru Si Ru Ru Si Ru Ru Si Ru Si Ru Ru Si Ru Ru Si Ru Si Ru Ru Si Ru Ru Si Ru Si Ru Ru Si Ru Ru Si Ru Si Ru Ru Si Ru Ru Si Ru Si Ru Ru Si Ru Ru Si Ru Si Ru Ru Si Ru Ru Si Ru Si Ru Ru Si Ru Ru Si", "substrate_atoms": 125, "positions_from_the_learned_potential_A": [[0.01, 0.0, 7.37], [2.09, 2.09, 7.22], [2.1, 2.1, 9.27], [4.19, 2.09, 9.29], [2.1, 20.97, 9.29], [0.0, 20.97, 11.44], [2.1, 2.1, 11.42], [2.1, 2.1, 13.51], [0.0, 2.1, 13.51], [2.1, 0.0, 13.51], [0.0, 0.0, 15.6], [2.1, 2.1, 15.6], [2.1, 2.1, 17.7], [0.0, 2.1, 17.7], [2.1, 0.0, 17.7], [0.0, 0.0, 19.8], [2.1, 2.1, 19.8], [2.09, 2.09, 21.88], [4.19, 2.13, 21.95], [2.09, 0.03, 21.89], [4.16, 20.9, 23.96], [2.08, 2.19, 24.07], [2.01, 2.01, 26.12], [4.1, 2.07, 26.25], [1.99, 0.03, 25.98], [0.01, 4.2, 7.37], [2.09, 6.29, 7.22], [2.1, 6.29, 9.27], [4.19, 6.29, 9.29], [2.1, 4.19, 9.29], [0.0, 4.19, 11.44], [2.1, 6.29, 11.42], [2.1, 6.29, 13.51], [0.0, 6.29, 13.51], [2.1, 4.19, 13.51], [0.0, 4.19, 15.6], [2.1, 6.29, 15.6], [2.1, 6.29, 17.7], [0.0, 6.29, 17.7], [2.1, 4.19, 17.7], [0.0, 4.19, 19.8], [2.1, 6.29, 19.8], [2.11, 6.29, 21.88], [0.01, 6.25, 21.94], [2.08, 4.19, 21.88], [0.02, 4.17, 23.93], [2.16, 6.15, 24.05], [2.14, 6.44, 26.08], [0.02, 6.43, 26.55], [1.79, 4.28, 26.07], [0.01, 8.39, 7.37], [2.09, 10.48, 7.22], [2.1, 10.49, 9.27], [4.19, 10.48, 9.29], [2.1, 8.39, 9.29], [0.0, 8.39, 11.44], [2.1, 10.49, 11.42], [2.1, 10.49, 13.51], [0.0, 10.49, 13.51], [2.1, 8.39, 13.51], [0.0, 8.39, 15.6], [2.1, 10.49, 15.6], [2.1, 10.49, 17.7], [0.0, 10.49, 17.7], [2.1, 8.39, 17.7], [0.0, 8.39, 19.8], [2.1, 10.49, 19.8], [2.1, 10.52, 21.88], [0.0, 10.45, 21.87], [2.1, 8.36, 21.89], [0.0, 8.49, 23.89], [2.1, 10.52, 23.95], [2.11, 10.49, 26.06], [0.0, 10.28, 25.88], [2.09, 8.35, 25.61], [0.01, 12.59, 7.37], [2.09, 14.68, 7.22], [2.1, 14.68, 9.27], [4.19, 14.67, 9.29], [2.1, 12.58, 9.29], [0.0, 12.58, 11.44], [2.1, 14.68, 11.42], [2.1, 14.68, 13.51], [0.0, 14.68, 13.51], [2.1, 12.58, 13.51], [0.0, 12.58, 15.6], [2.1, 14.68, 15.6], [2.1, 14.68, 17.7], [0.0, 14.68, 17.7], [2.1, 12.58, 17.7], [0.0, 12.58, 19.8], [2.1, 14.68, 19.8], [2.1, 14.68, 21.89], [0.0, 14.69, 21.88], [2.1, 12.58, 21.83], [0.0, 12.59, 24.0], [2.1, 14.63, 23.97], [2.11, 14.68, 26.08], [0.0, 14.71, 25.92], [2.1, 12.55, 25.84], [0.01, 16.78, 7.37], [2.09, 18.87, 7.22], [2.1, 18.88, 9.27], [4.19, 18.87, 9.29], [2.1, 16.78, 9.29], [0.0, 16.78, 11.44], [2.1, 18.87, 11.42], [2.1, 18.88, 13.51], [0.0, 18.88, 13.51], [2.1, 16.78, 13.51], [0.0, 16.78, 15.6], [2.1, 18.88, 15.6], [2.1, 18.88, 17.7], [0.0, 18.88, 17.7], [2.1, 16.78, 17.7], [0.0, 16.78, 19.8], [2.1, 18.88, 19.8], [2.09, 18.86, 21.89], [4.19, 18.92, 21.88], [2.09, 16.79, 21.88], [4.19, 16.74, 23.97], [2.08, 18.97, 23.97], [2.09, 18.78, 26.06], [4.17, 19.01, 25.88], [2.09, 16.79, 25.71], [2.16, 4.59, 40.78], [2.15, 7.17, 40.77], [0.06, 8.83, 40.12], [0.06, 6.34, 39.74], [2.16, 5.25, 38.59], [2.16, 7.93, 38.47], [0.06, 9.69, 37.55], [0.06, 7.0, 37.47], [2.16, 6.16, 36.36], [2.16, 8.97, 36.2], [0.06, 7.87, 35.29], [0.06, 5.25, 34.86], [2.16, 6.35, 33.95], [2.16, 8.78, 33.74], [0.07, 7.03, 32.68], [0.06, 9.62, 32.72], [2.16, 5.27, 31.61], [2.16, 7.69, 31.3], [0.05, 8.88, 30.53], [0.06, 6.27, 30.03], [2.55, 4.83, 29.26], [2.14, 8.06, 28.9], [0.03, 10.0, 27.99], [0.05, 7.51, 28.05], [2.16, 20.32, 40.78], [2.15, 1.92, 40.77], [0.06, 3.59, 40.12], [0.06, 1.09, 39.74], [2.16, 0.0, 38.59], [2.16, 2.69, 38.47], [0.06, 4.45, 37.55], [0.06, 1.76, 37.47], [2.16, 0.92, 36.36], [2.16, 3.72, 36.2], [0.06, 2.63, 35.29], [0.06, 0.0, 34.86], [2.16, 1.11, 33.95], [2.16, 3.54, 33.74], [0.06, 1.79, 32.64], [0.06, 4.41, 32.66], [2.14, 0.12, 31.55], [2.2, 2.59, 31.49], [0.07, 3.58, 30.44], [4.18, 0.82, 29.84], [2.1, 20.68, 29.16], [2.06, 2.29, 29.06], [0.75, 4.67, 27.88], [4.14, 2.46, 28.03], [2.16, 15.08, 40.78], [2.15, 17.65, 40.77], [0.06, 19.32, 40.12], [0.06, 16.82, 39.74], [2.16, 15.73, 38.59], [2.16, 18.42, 38.47], [0.06, 20.18, 37.55], [0.06, 17.49, 37.47], [2.16, 16.65, 36.36], [2.16, 19.45, 36.2], [0.06, 18.36, 35.29], [0.06, 15.73, 34.86], [2.16, 16.84, 33.95], [2.16, 19.27, 33.74], [0.06, 17.54, 32.73], [0.05, 20.19, 32.67], [2.15, 15.78, 31.67], [2.15, 18.21, 31.44], [0.06, 19.29, 30.54], [0.06, 16.66, 30.21], [2.13, 15.58, 29.18], [2.16, 18.31, 28.99], [0.07, 19.81, 27.86], [0.06, 17.42, 28.09], [2.16, 9.84, 40.78], [2.15, 12.41, 40.77], [0.06, 14.07, 40.12], [0.06, 11.58, 39.74], [2.16, 10.49, 38.59], [2.16, 13.18, 38.47], [0.06, 14.94, 37.55], [0.06, 12.25, 37.47], [2.16, 11.4, 36.36], [2.16, 14.21, 36.2], [0.06, 13.11, 35.29], [0.06, 10.49, 34.86], [2.16, 11.59, 33.95], [2.16, 14.03, 33.74], [0.06, 12.28, 32.75], [0.06, 14.9, 32.73], [2.15, 10.54, 31.67], [2.15, 12.97, 31.41], [0.05, 14.09, 30.59], [0.05, 11.5, 30.24], [2.14, 10.45, 29.19], [2.14, 13.15, 29.01], [0.03, 14.96, 28.04], [0.05, 12.46, 28.15]], "relaxed_positions_A": [[0.01, 0.0, 7.37], [2.09, 2.09, 7.22], [2.1, 2.1, 9.27], [4.19, 2.09, 9.29], [2.1, 20.97, 9.29], [0.0, 20.97, 11.44], [2.1, 2.1, 11.42], [2.1, 2.1, 13.51], [0.0, 2.1, 13.51], [2.1, 0.0, 13.51], [0.0, 0.0, 15.6], [2.1, 2.1, 15.6], [2.1, 2.1, 17.7], [0.0, 2.1, 17.7], [2.1, 0.0, 17.7], [0.0, 0.0, 19.8], [2.1, 2.1, 19.8], [2.1, 2.1, 21.88], [4.19, 2.14, 21.95], [2.09, 0.04, 21.88], [4.17, 20.91, 23.94], [2.1, 2.26, 24.04], [2.04, 2.03, 26.06], [4.12, 2.02, 26.35], [2.03, 0.08, 25.79], [0.01, 4.2, 7.37], [2.09, 6.29, 7.22], [2.1, 6.29, 9.27], [4.19, 6.29, 9.29], [2.1, 4.19, 9.29], [0.0, 4.19, 11.44], [2.1, 6.29, 11.42], [2.1, 6.29, 13.51], [0.0, 6.29, 13.51], [2.1, 4.19, 13.51], [0.0, 4.19, 15.6], [2.1, 6.29, 15.6], [2.1, 6.29, 17.7], [0.0, 6.29, 17.7], [2.1, 4.19, 17.7], [0.0, 4.19, 19.8], [2.1, 6.29, 19.8], [2.11, 6.3, 21.89], [0.01, 6.26, 21.94], [2.09, 4.2, 21.83], [0.02, 4.2, 23.93], [2.17, 6.14, 24.05], [2.13, 6.44, 26.09], [0.02, 6.38, 26.6], [1.78, 4.26, 26.08], [0.01, 8.39, 7.37], [2.09, 10.48, 7.22], [2.1, 10.49, 9.27], [4.19, 10.48, 9.29], [2.1, 8.39, 9.29], [0.0, 8.39, 11.44], [2.1, 10.49, 11.42], [2.1, 10.49, 13.51], [0.0, 10.49, 13.51], [2.1, 8.39, 13.51], [0.0, 8.39, 15.6], [2.1, 10.49, 15.6], [2.1, 10.49, 17.7], [0.0, 10.49, 17.7], [2.1, 8.39, 17.7], [0.0, 8.39, 19.8], [2.1, 10.49, 19.8], [2.1, 10.52, 21.89], [0.0, 10.46, 21.86], [2.1, 8.37, 21.88], [-0.0, 8.51, 23.89], [2.1, 10.53, 23.95], [2.1, 10.5, 26.06], [-0.0, 10.26, 25.91], [2.08, 8.34, 25.58], [0.01, 12.59, 7.37], [2.09, 14.68, 7.22], [2.1, 14.68, 9.27], [4.19, 14.67, 9.29], [2.1, 12.58, 9.29], [0.0, 12.58, 11.44], [2.1, 14.68, 11.42], [2.1, 14.68, 13.51], [0.0, 14.68, 13.51], [2.1, 12.58, 13.51], [0.0, 12.58, 15.6], [2.1, 14.68, 15.6], [2.1, 14.68, 17.7], [0.0, 14.68, 17.7], [2.1, 12.58, 17.7], [0.0, 12.58, 19.8], [2.1, 14.68, 19.8], [2.1, 14.68, 21.9], [-0.0, 14.69, 21.88], [2.1, 12.59, 21.83], [-0.0, 12.61, 24.02], [2.1, 14.66, 23.97], [2.1, 14.71, 26.08], [0.0, 14.72, 25.94], [2.09, 12.55, 25.85], [0.01, 16.78, 7.37], [2.09, 18.87, 7.22], [2.1, 18.88, 9.27], [4.19, 18.87, 9.29], [2.1, 16.78, 9.29], [0.0, 16.78, 11.44], [2.1, 18.87, 11.42], [2.1, 18.88, 13.51], [0.0, 18.88, 13.51], [2.1, 16.78, 13.51], [0.0, 16.78, 15.6], [2.1, 18.88, 15.6], [2.1, 18.88, 17.7], [0.0, 18.88, 17.7], [2.1, 16.78, 17.7], [0.0, 16.78, 19.8], [2.1, 18.88, 19.8], [2.09, 18.86, 21.89], [4.19, 18.92, 21.87], [2.09, 16.79, 21.87], [4.19, 16.75, 23.99], [2.09, 18.94, 23.96], [2.09, 18.85, 26.05], [4.17, 19.08, 25.94], [2.09, 16.83, 25.75], [2.15, 4.59, 40.85], [2.14, 7.17, 40.84], [0.05, 8.83, 40.2], [0.05, 6.34, 39.82], [2.15, 5.25, 38.67], [2.15, 7.93, 38.55], [0.05, 9.69, 37.63], [0.05, 7.0, 37.55], [2.15, 6.16, 36.44], [2.15, 8.97, 36.27], [0.05, 7.87, 35.37], [0.05, 5.25, 34.93], [2.15, 6.35, 34.03], [2.15, 8.78, 33.81], [0.08, 7.01, 32.74], [0.05, 9.61, 32.78], [2.17, 5.26, 31.67], [2.15, 7.69, 31.35], [0.03, 8.85, 30.58], [0.04, 6.21, 30.09], [2.51, 4.8, 29.35], [2.12, 8.0, 28.92], [0.02, 9.99, 28.05], [0.02, 7.46, 28.08], [2.15, 20.32, 40.85], [2.14, 1.92, 40.84], [0.05, 3.59, 40.2], [0.05, 1.09, 39.82], [2.15, 0.0, 38.67], [2.15, 2.69, 38.55], [0.05, 4.45, 37.63], [0.05, 1.76, 37.55], [2.15, 0.92, 36.44], [2.15, 3.72, 36.27], [0.05, 2.63, 35.37], [0.05, 0.0, 34.93], [2.15, 1.11, 34.03], [2.15, 3.54, 33.81], [0.05, 1.78, 32.72], [0.07, 4.4, 32.73], [2.13, 0.09, 31.57], [2.19, 2.58, 31.56], [0.05, 3.54, 30.5], [4.19, 0.75, 29.9], [2.11, 20.59, 29.15], [2.07, 2.23, 29.14], [0.77, 4.58, 27.96], [4.15, 2.36, 28.08], [2.15, 15.08, 40.85], [2.14, 17.65, 40.84], [0.05, 19.32, 40.2], [0.05, 16.82, 39.82], [2.15, 15.73, 38.67], [2.15, 18.42, 38.55], [0.05, 20.18, 37.63], [0.05, 17.49, 37.55], [2.15, 16.65, 36.44], [2.15, 19.45, 36.27], [0.05, 18.36, 35.37], [0.05, 15.73, 34.93], [2.15, 16.84, 34.03], [2.15, 19.27, 33.81], [0.05, 17.52, 32.81], [0.04, 20.17, 32.74], [2.14, 15.77, 31.71], [2.14, 18.22, 31.52], [0.04, 19.24, 30.6], [0.04, 16.63, 30.3], [2.12, 15.48, 29.24], [2.14, 18.18, 29.07], [0.03, 19.78, 27.98], [0.05, 17.38, 28.16], [2.15, 9.84, 40.85], [2.14, 12.41, 40.84], [0.05, 14.07, 40.2], [0.05, 11.58, 39.82], [2.15, 10.49, 38.67], [2.15, 13.18, 38.55], [0.05, 14.93, 37.63], [0.05, 12.25, 37.55], [2.15, 11.4, 36.44], [2.15, 14.21, 36.27], [0.05, 13.11, 35.37], [0.05, 10.49, 34.93], [2.15, 11.59, 34.03], [2.15, 14.03, 33.81], [0.04, 12.28, 32.82], [0.05, 14.88, 32.8], [2.14, 10.54, 31.71], [2.14, 12.97, 31.47], [0.05, 14.07, 30.63], [0.04, 11.46, 30.29], [2.12, 10.35, 29.27], [2.14, 13.05, 29.03], [0.02, 14.94, 28.09], [0.04, 12.45, 28.19]], "largest_force_eV_per_A": 0.067}, "run_times": ["structure search with the learned potential PET-MAD and D3 (221 atoms): 505 s on 16 vCPUs (AMD EPYC).", "r²SCAN+rVV10 potentials and edges of a bulk crystal in our DFT code (5 atoms): 5 s on 16 vCPUs (AMD EPYC).", "HSE06 band edges of a bulk crystal in our DFT code (5 atoms): 5 s on 16 vCPUs (AMD EPYC).", "r²SCAN+rVV10 relaxation of a slab in our DFT code, 8 runs (96 to 221 atoms): 85 to 3,786 s each on 16 vCPUs (AMD EPYC, Intel Xeon).", "r²SCAN+rVV10 single point of a slab in our DFT code, 3 runs (221 atoms): 350 to 719 s each on 60 vCPUs (AMD EPYC, Intel Xeon).", "r²SCAN+rVV10 single point of a slab in our DFT code, 4 runs (96 to 125 atoms): 82 to 135 s each on 16 vCPUs (AMD EPYC, Intel Xeon)."]}